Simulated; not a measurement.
{"formula": "Fr2EuCl4", "space_group": "I4/mmm", "property": "Bader charges", "method": {"name": "r²SCAN+rVV10, with Bader's analysis of the density", "program": "our DFT code", "known_error": "In our tests on over 100 crystals, our DFT code's and VASP's mean charges of an element differed by 0.01 e in the median, and by about 0.3 e at most, in perchlorates, where our DFT code's match a calculation with all the electrons."}, "notes": ["A Bader charge is not an oxidation state: in a salt it's usually smaller, and in an alloy it also counts how the atoms share the space.", "Our own script averages the atoms' charges, and gives any maximum of the density on a bond between two like atoms of a non-metal or metalloid to those atoms.", "The values leave out spin–orbit coupling.", "The remaining notes are on the crystal's structure and ground state.", "Nearly all the compounds of Fr from which the hull is built are copies of like elements' compounds, so a missing competing phase is likelier than usual.", "r²SCAN can make the volume of a compound of divalent Eu 5% too small.", "r²SCAN puts europium's filled 4f states too high, so the real gap may be much wider than r²SCAN's.", "With spin–orbit coupling a gap in r²SCAN+rVV10 is usually too narrow, so it needn't be nearer the real one than the gap without.", "r²SCAN+rVV10 can choose the wrong magnetic order, or give one to a crystal that really has none."], "caution": "The crystal's structure or ground state is in some doubt; see the notes after the results.", "structure": {"cell": {"a": 5.551, "c": 17.573}, "sites": [["Fr", "4e", 0, 0, 0.3578], ["Eu", "2a", 0, 0, 0], ["Cl", "4c", 0, 0.5, 0], ["Cl", "4e", 0, 0, 0.1612]], "relaxed_in": "r²SCAN+rVV10", "starting_structure": "a guess, made by putting other elements into another crystal's structure, with its cell estimated from like compounds, by learned potentials and a fit to DFT's volumes"}, "values": {"mean_charges_e": {"Fr": 0.88, "Eu": 1.56, "Cl": -0.83}, "mean_basin_volumes_Å3": {"Fr": 45.3, "Eu": 19.3, "Cl": 36.5}}, "ground_state": {"method": "r²SCAN+rVV10", "program": "our DFT code", "energy_above_hull_meV_per_atom": 17, "magnetic_order": "ferromagnetic", "kind_of_order_is_decided_in_this_method": false}, "notes_on_the_results": {"notes": ["The basins leave out 5% of the cell, where the density is under 0.001 electrons per bohr³.", "The remaining notes are on the crystal's structure and ground state.", "The magnetic order is undecided, since the lowest states are too close to rank with confidence."]}, "run_times": {"this_property": ["Our DFT code, r²SCAN+rVV10 single point with Bader charges (7 atoms, 200 k-points, spin-polarised): 1.9 min on 4 vCPUs (Intel Xeon)."]}}